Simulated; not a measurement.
{"reaction": "MoOCl4 + CH3 → MoOCl3 + CH3Cl", "what": "Abstraction in the gas: CH3 takes Cl from Mo.", "about": "One reaction of two uncharged molecules in the gas. The first is a precursor for atomic layer or chemical vapour deposition, a fragment of one or the product of its earlier exchanges, and the other a co-reactant, etchant, by-product or radical that it may meet. Such reactions run where doses overlap, and are only analogues of those on a surface. The reaction was listed by rule, so the same pair may react faster in another way, and its molecules may never have been made. Each is taken as a monomer, though some, such as BH3 and many of Al's, dimerise. Formulas show which atoms are joined, and no multiple bonds.", "method": {"program": "PySCF 2.15.1, in Gaussian basis sets with density fitting. Elements beyond Kr have scalar-relativistic core potentials, and lighter ones no relativity.", "search": "The learned potential OrbMol-v2 searched each molecule's shapes, conformers and spins. It sought the path from random guesses with the bonds half made, and by drawing the free molecules together, and followed each saddle down on both sides. Isomers of one complex are taken to interconvert freely.", "structures": "The lowest few forms of each molecule and the lowest path's saddles were relaxed in ωB97X-D3(BJ), in def2-TZVP with def2-SVP on C and H. So were that path's intermediates, and the reactants' complex and the deepest one where the potential binds them by over 34 kJ/mol, in one whole spin. That functional also gave the harmonic vibrations (by finite differences), the dipoles, the Mayer bond orders and the Hirshfeld charges, whose free atoms are spherical, spin-restricted Hartree–Fock ones.", "energies": "Single points on those structures in def2-TZVPD, with no counterpoise correction. ωB97M-V is the main method, and each molecule has the spin that is lowest in it. Open shells are unrestricted, and so is a singlet saddle, pair's complex or molecule with a partly filled d shell, where ωB97X-D3(BJ) finds that lower. Those states were tested for stability only in that functional, from which the others start. The d⁰ molecules of Cr, Ru and Os were tested too, unless a doubt says otherwise, but are taken as open shells only where all four functionals prefer that by 8 kJ/mol or more, since exact exchange favours it. Other singlet molecules are restricted and untested. r²SCAN has no exact exchange, and usually puts barriers too low. Spin–orbit coupling is left out, but for the levels of free O, OH and halogen atoms, which are from separate first-order PBE0 runs in our DFT code.", "CCSD(T)": "On restricted Hartree–Fock orbitals with a frozen core, in def2-TZVPP, plus MP2's change on going to def2-QZVPP. It isn't extrapolated to a complete basis. Transition metals' outer s and p shells, and the d shells of Ga to Br and In to I, are correlated in these valence bases with no counterpoise correction, which overbinds their saddles and complexes (by up to 26 kJ/mol, or 39%, in a few tests in MP2).", "thermal_terms": "Ideal gases at 1 bar, of rigid rotors with unscaled harmonic vibrations, each in one conformer. The entropy of modes under about 100 cm⁻¹ is damped by Grimme's formula. All the methods share these terms.", "rates": "Transition-state theory from the free reactants over each saddle, with Eckart's tunnelling. That is in series with their meeting, as hard spheres 5 Å across, and with the products' parting, by detailed balance with such a meeting (or for a single product, with its falling apart at kT/h). They're forward rates, in the limit of high pressure, with any complex in a steady state. An error of 10 kJ/mol changes one eightfold at 300 °C. The shared entropies' error can be tenfold too, and isn't in the spread."}, "known_errors": ["Against measurements on small molecules, ωB97M-V missed three of our five marks. Its reaction enthalpies are off by 7 kJ/mol on average (8%) in 27 cases with no transition metal, which passed, and by 20 (24%) in 14 with one, which missed. Its 16 rates of abstraction are off threefold on average, which passed. Its 12 other rates are off twentyfold, and their changes between like cases by 106%, which missed. The worst are its only two of transition metals: Ti(NMe2)4 with NH3 is ten million times too slow, for no known reason, and Fe(CO)4 with H2, which changes spin, 20,000 times too fast. Its 20 activation energies are off by 7 kJ/mol (42%), which missed. In that order CCSD(T), which lacks that Ti case, is off by 6%, 16%, elevenfold, eightfold and 21%. Four more cases have no calculated rate. Nearly all the rates are of silanes and germanes, and none is of Mo, W, Ru, Rh or Ir, nor of an exchange between centres, a silylation, an addition to an oxo or a transfer of O.", "In 47 random cases with a rate, most of them small, a separate search from other random starts gave one over ten times higher in 1 (2%), by 300,000 times, and over ten times lower in 2.", "DFT refines only the potential's lowest saddle for a stage, unless that fails. "], "molecules": {"MoOCl4": {"spin": "singlet", "reacting_bonds": ["Mo–Cl 2.27 Å, order 1.09"], "charges_e": ["Mo +0.82"], "dipole_D": 0.01, "symmetry_number": 4}, "CH3": {"spin": "doublet", "dipole_D": 0.0, "symmetry_number": 6}, "MoOCl3": {"spin": "doublet", "charges_e": ["Mo +0.76"], "dipole_D": 0.93, "symmetry_number": 1}, "CH3Cl": {"spin": "singlet", "reacting_bonds": ["C–Cl 1.77 Å, order 0.97"], "charges_e": ["C -0.08"], "dipole_D": 1.95, "symmetry_number": 3}}, "reaction_enthalpy_at_298_K_kJ_mol": {"ωB97M-V": -176.2, "PW6B95-D3(BJ)": -155.2, "PBE0-D3(BJ)": -149.3, "r²SCAN-D4": -103.5, "CCSD(T)": -149.9, "range": "72.7 kJ/mol, 50% of their mean size", "signs": "agree"}, "of_which_zero_point_kJ_mol": 16.5, "reaction_entropy_at_298_K_J_mol_K": 34.7, "ωB97M-V_reaction_free_energy_at_1_bar_kJ_mol": {"100 °C": -188.8, "200 °C": -191.4, "300 °C": -193.6, "400 °C": -195.6}, "paths": [{"whole_spin": "doublet", "tries": 240, "path": "The lowest found. A lower one may exist.", "stages": [{"saddle_between": "the reactants' complex and the products' complex, by descents in DFT", "imaginary_mode_cm-1": "80i", "enthalpy_over_the_free_reactants_at_298_K_kJ_mol": {"ωB97M-V": -3.4, "PW6B95-D3(BJ)": -16.5, "PBE0-D3(BJ)": -15.0, "r²SCAN-D4": -18.9, "CCSD(T)": 0.0, "range": "18.9 kJ/mol, 176% of their mean size", "signs": "too near zero to tell"}, "of_which_zero_point_kJ_mol": 4.9, "entropy_at_298_K_J_mol_K": -106.9, "parting": ["Mo–Cl 2.26 Å, order 1.09"], "forming": ["C–Cl 3.01 Å, order 0.05"], "charge_on_the_first_reactants_atoms_e": -0.04, "spin_on_them": 0.12, "structure_Å": "Mo 0.00 0.00 0.00; Cl -1.15 1.94 0.11; Cl 0.40 0.27 2.23; Cl -1.38 -0.61 -1.70; Cl 0.23 -2.23 0.43; O 1.40 0.41 -0.73; C -3.05 2.26 -2.21; H -3.20 3.25 -1.78; H -3.74 1.45 -1.94; H -2.31 2.10 -2.99"}], "lowest_complexes_found": [{"what": "the products' complex", "enthalpy_over_the_free_reactants_at_298_K_kJ_mol": {"ωB97M-V": -223.2, "PW6B95-D3(BJ)": -199.0, "PBE0-D3(BJ)": -195.5, "r²SCAN-D4": -149.1, "range": "74.1 kJ/mol, 39% of their mean size", "signs": "agree"}, "entropy_at_298_K_J_mol_K": -119.1, "parting": ["Mo–Cl 2.62 Å, order 0.41"], "forming": ["C–Cl 1.79 Å, order 0.91"], "charge_on_the_first_reactants_atoms_e": -0.16, "spin_on_them": 1.0}]}], "rates": {"°C": [100, 200, 300, 400], "log10_rate_constant_cm3_per_molecule_and_s": {"ωB97M-V": [-11.6, -11.6, -11.6, -11.5], "PW6B95-D3(BJ)": [-9.9, -10.2, -10.4, -10.5], "PBE0-D3(BJ)": [-10.1, -10.4, -10.5, -10.6], "r²SCAN-D4": [-9.7, -10.0, -10.2, -10.4], "CCSD(T)": [-12.1, -12.0, -11.9, -11.8], "range": [2.4, 2.0, 1.7, 1.4]}, "ωB97M-V_log10_chance_per_collision": [-2.4, -2.4, -2.4, -2.4], "ωB97M-V_limited_at_300_°C_by": "a saddle", "ωB97M-V_tunnelling_factor_at_the_highest_saddle": [1.0, 1.0, 1.0, 1.0]}, "doubts": ["Some of these results are doubtful; see the notes after them."], "notes_on_the_results": {"doubts": ["Its highest saddle lies below the free reactants in electronic energy, where transition-state theory overstates the rate. No barrier was sought on the way into the complex before it."]}, "run_times": ["search over shapes, conformers and spins, with the learned potential OrbMol-v2, 4 runs (4 to 6 atoms): 13 to 31 s each on 4 vCPUs (AMD EPYC).", "ωB97X-D3(BJ) relaxations and vibrations, and single points in four functionals, in PySCF (6 atoms): 326 s on 8 vCPUs (AMD EPYC).", "ωB97X-D3(BJ) relaxations and vibrations, and single points in four functionals, in PySCF, 2 runs (4 to 5 atoms): 17 to 38 s each on 4 vCPUs (AMD EPYC).", "ωB97X-D3(BJ) relaxations and vibrations, and single points in four functionals, in PySCF (5 atoms): 859 s on 16 vCPUs (AMD EPYC).", "search for a reaction's path, with the learned potential OrbMol-v2, 2 runs (10 atoms): 298 to 356 s each on 16 vCPUs (AMD EPYC).", "ωB97X-D3(BJ) saddle search and vibrations, and single points in four functionals, in PySCF (10 atoms): 3,443 s on 8 vCPUs (AMD EPYC).", "ωB97X-D3(BJ) relaxation of a complex, its vibrations, and single points in four functionals, in PySCF (10 atoms): 1,328 s on 8 vCPUs (AMD EPYC).", "CCSD(T) in a triple-zeta basis, and MP2 in that and a quadruple-zeta one, in PySCF (10 atoms): 7,427 s on 32 vCPUs (AMD EPYC).", "CCSD(T) in a triple-zeta basis, and MP2 in that and a quadruple-zeta one, in PySCF (6 atoms): 504 s on 8 vCPUs (AMD EPYC).", "CCSD(T) in a triple-zeta basis, and MP2 in that and a quadruple-zeta one, in PySCF, 2 runs (4 to 5 atoms): 11 to 18 s each on 4 vCPUs (AMD EPYC).", "CCSD(T) in a triple-zeta basis, and MP2 in that and a quadruple-zeta one, in PySCF (5 atoms): 1,049 s on 16 vCPUs (AMD EPYC)."]}